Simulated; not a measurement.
{"reaction": "RuH2Cl2 + SiH4 → RuH3Cl + SiH3Cl", "what": "Exchange of ligands in the gas: Cl on Ru changes places with H on the Si of SiH4.", "about": "One reaction of two uncharged molecules in the gas. The first is a precursor for atomic layer or chemical vapour deposition, a fragment of one or the product of its earlier exchanges, and the other a co-reactant, etchant, by-product or radical that it may meet. Such reactions run where doses overlap, and are only analogues of those on a surface. The reaction was listed by rule, so the same pair may react faster in another way, and its molecules may never have been made. Each is taken as a monomer, though some, such as BH3 and many of Al's, dimerise. Formulas show which atoms are joined, and no multiple bonds.", "method": {"program": "PySCF 2.15.1, in Gaussian basis sets with density fitting. Elements beyond Kr have scalar-relativistic core potentials, and lighter ones no relativity.", "search": "The learned potential OrbMol-v2 searched each molecule's shapes, conformers and spins. It sought the path from random guesses with the bonds half made, and by drawing the free molecules together, and followed each saddle down on both sides. Isomers of one complex are taken to interconvert freely.", "structures": "The lowest few forms of each molecule and the lowest path's saddles were relaxed in ωB97X-D3(BJ), in def2-TZVP with def2-SVP on C and H. So were that path's intermediates, and the reactants' complex and the deepest one where the potential binds them by over 34 kJ/mol, in one whole spin. That functional also gave the harmonic vibrations (by finite differences), the dipoles, the Mayer bond orders and the Hirshfeld charges, whose free atoms are spherical, spin-restricted Hartree–Fock ones. A structure that is marked as repeated is ωB97X-V's instead, as are its vibrations.", "energies": "Single points on those structures in def2-TZVPD, with no counterpoise correction. ωB97M-V is the main method, and each molecule has the spin that is lowest in it. Open shells are unrestricted, and so is a singlet saddle, pair's complex or molecule with a partly filled d shell, where ωB97X-D3(BJ) finds that lower. Those states were tested for stability only in that functional, from which the others start. The d⁰ molecules of Cr, Ru and Os were tested too, unless a doubt says otherwise, but are taken as open shells only where all four functionals prefer that by 8 kJ/mol or more, since exact exchange favours it. Other singlet molecules are restricted and untested. r²SCAN has no exact exchange, and usually puts barriers too low. Spin–orbit coupling is left out, but for the levels of free O, OH and halogen atoms, which are from separate first-order PBE0 runs in our DFT code.", "CCSD(T)": "On restricted Hartree–Fock orbitals with a frozen core, in def2-TZVPP, plus MP2's change on going to def2-QZVPP. It isn't extrapolated to a complete basis. Transition metals' outer s and p shells, and the d shells of Ga to Br and In to I, are correlated in these valence bases with no counterpoise correction, which overbinds their saddles and complexes (by up to 26 kJ/mol, or 39%, in a few tests in MP2).", "thermal_terms": "Ideal gases at 1 bar, of rigid rotors with unscaled harmonic vibrations, each in one conformer. The entropy of modes under about 100 cm⁻¹ is damped by Grimme's formula. All the methods share these terms."}, "known_errors": ["Against measurements on small molecules, ωB97M-V missed three of our five marks. Its reaction enthalpies are off by 7 kJ/mol on average (8%) in 27 cases with no transition metal, which passed, and by 20 (24%) in 14 with one, which missed. Its 16 rates of abstraction are off threefold on average, which passed. Its 12 other rates are off twentyfold, and their changes between like cases by 106%, which missed. The worst are its only two of transition metals: Ti(NMe2)4 with NH3 is ten million times too slow, for no known reason, and Fe(CO)4 with H2, which changes spin, 20,000 times too fast. Its 20 activation energies are off by 7 kJ/mol (42%), which missed. In that order CCSD(T), which lacks that Ti case, is off by 6%, 16%, elevenfold, eightfold and 21%. Four more cases have no calculated rate. Nearly all the rates are of silanes and germanes, and none is of Mo, W, Ru, Rh or Ir, nor of an exchange between centres, a silylation, an addition to an oxo or a transfer of O.", "In 47 random cases with a rate, most of them small, a separate search from other random starts gave one over ten times higher in 1 (2%), by 300,000 times, and over ten times lower in 2.", "DFT refines only the potential's lowest saddle for a stage, unless that fails. "], "caution": "Some of these results are doubtful; see the notes after them.", "molecules": {"RuH2Cl2": {"spin": "triplet", "other_spins_over_it_kJ_mol": {"singlet, as one determinant that mixes spins (⟨S²⟩ is 1.00 in ωB97M-V), so the pure spin's gap can be twice this": {"ωB97M-V": 35.6, "PW6B95-D3(BJ)": 31.1, "PBE0-D3(BJ)": 32.4, "r²SCAN-D4": 34.7}}, "reacting_bonds": ["Ru–Cl 2.19 Å, order 1.07"], "charges_e": ["Ru +0.44"], "dipole_D": 0.47, "symmetry_number": 2}, "SiH4": {"spin": "singlet", "reacting_bonds": ["Si–H 1.48 Å, order 0.96"], "charges_e": ["Si +0.29"], "dipole_D": 0.0, "symmetry_number": 12}, "RuH3Cl": {"spin": "singlet", "reacting_bonds": ["Ru–H 1.52 Å, order 0.82"], "charges_e": ["Ru +0.36"], "dipole_D": 3.39, "symmetry_number": 1}, "SiH3Cl": {"spin": "singlet", "reacting_bonds": ["Si–Cl 2.05 Å, order 1.13"], "charges_e": ["Si +0.34"], "dipole_D": 1.34, "symmetry_number": 3}}, "reaction_enthalpy_at_298_K_kJ_mol": {"ωB97M-V": 19.4, "PW6B95-D3(BJ)": 35.1, "PBE0-D3(BJ)": 39.7, "r²SCAN-D4": 58.8, "CCSD(T)": 31.8, "range": "39.4 kJ/mol, 107% of their mean size", "signs": "agree"}, "of_which_zero_point_kJ_mol": 3.4, "reaction_entropy_at_298_K_J_mol_K": 8.7, "ωB97M-V_reaction_free_energy_at_1_bar_kJ_mol": {"100 °C": 15.9, "200 °C": 14.7, "300 °C": 13.4, "400 °C": 12.1}, "paths": [{"whole_spin": "singlet", "tries": 216, "path": "The lowest found, which DFT didn't confirm whole, so it has no rate. A lower one may exist.", "another_search": "Those tries were in two searches, of which the other found no path.", "stages": [{"no_saddle_in_DFT": "The potential has one between the reactants' complex and an intermediate that of the reacting bonds has only the old Ru–Cl and the new Ru–H. DFT converged one from it, but its descents didn't reach those minima.", "electronic_energy_of_the_potentials_saddle_over_the_free_reactants_kJ_mol": {"ωB97M-V": 27.1, "PW6B95-D3(BJ)": 29.9, "PBE0-D3(BJ)": 32.6, "r²SCAN-D4": 38.6, "range": "11.5 kJ/mol, 36% of their mean size", "signs": "agree"}}, {"saddle_between": "an intermediate that of the reacting bonds has only the old Ru–Cl and the new Ru–H and the products' complex, by descents in DFT", "imaginary_mode_cm-1": "225i", "enthalpy_over_the_free_reactants_at_298_K_kJ_mol": {"ωB97M-V": 22.7, "PW6B95-D3(BJ)": 17.6, "PBE0-D3(BJ)": 15.0, "r²SCAN-D4": 14.0, "CCSD(T)": 11.5, "range": "11.2 kJ/mol, 69% of their mean size", "signs": "agree"}, "of_which_zero_point_kJ_mol": 12.9, "entropy_at_298_K_J_mol_K": -156.6, "parting": ["Ru–Cl 2.41 Å, order 0.74", "Si–H 2.04 Å, order 0.13"], "forming": ["Ru–H 1.56 Å, order 0.81", "Si–Cl 2.66 Å, order 0.26"], "other_bonds_between_the_two": ["Ru–Si 2.40 Å, order 0.74", "H–Si 1.94 Å, order 0.21"], "charge_on_the_first_reactants_atoms_e": -0.02, "structure_Å": "Ru 0.00 0.00 0.00; Cl 0.55 0.73 -2.23; Cl -0.93 -0.81 1.82; H -0.81 -0.51 -1.21; H 0.89 -1.24 -0.22; Si 2.36 0.02 -0.42; H 0.85 1.31 0.00; H 2.95 1.33 -0.78; H 2.87 -1.04 -1.32; H 2.79 -0.28 0.98"}]}, {"whole_spin": "triplet", "tries": 216, "path": "The lowest found, which DFT didn't confirm whole, so it has no rate. A lower one may exist.", "another_search": "Those tries were in two searches, of which the other found no path.", "stages": [{"repeated": "So it was repeated in ωB97X-V, which gave any structure and vibrations here.", "no_saddle_in_DFT": "The potential has one between the reactants' complex and the products' complex. DFT converged no saddle from it.", "electronic_energy_of_the_potentials_saddle_over_the_free_reactants_kJ_mol": {"ωB97M-V": 99.9, "PW6B95-D3(BJ)": 98.6, "PBE0-D3(BJ)": 92.1, "r²SCAN-D4": 95.3, "range": "7.8 kJ/mol, 8% of their mean size", "signs": "agree"}}], "lowest_complexes_found": [{"what": "the reactants' complex", "enthalpy_over_the_free_reactants_at_298_K_kJ_mol": {"ωB97M-V": -22.3, "PW6B95-D3(BJ)": -24.8, "PBE0-D3(BJ)": -28.7, "r²SCAN-D4": -30.8, "range": "8.5 kJ/mol, 32% of their mean size", "signs": "agree"}, "entropy_at_298_K_J_mol_K": -139.0, "parting": ["Ru–Cl 2.22 Å, order 1.04", "Si–H 1.51 Å, order 0.81"], "forming": ["Ru–H 2.19 Å, order 0.14", "Si–Cl 3.45 Å, order 0.00"], "other_bonds_between_the_two": ["Ru–Si 2.72 Å, order 0.28", "Ru–H 2.19 Å, order 0.14"], "charge_on_the_first_reactants_atoms_e": -0.1, "spin_on_them": 1.99}]}], "doubts": ["Some of these results are doubtful; see the notes after them."], "notes_on_the_results": {"caution": ["No triplet minimum was found for RuH3Cl. In ωB97X-D3(BJ) every such start rearranged, the best to a form at least 13 kJ/mol lower, in which a new H–H bond has formed. So the values below are for a high-lying singlet, and not for what the pair would really form."], "doubts": ["In ωB97X-D3(BJ) RuH3Cl has a triplet form at least 13 kJ/mol lower, in which a new H–H bond has formed, so it may not last.", "In DFT a singlet complex of the two, or a descent from their saddle, relaxed to a form with a new H–H bond, which isn't listed. So the pair may lose H2 instead of giving these products."]}, "run_times": ["search over shapes, conformers and spins, with the learned potential OrbMol-v2, 4 runs (5 atoms): 12 to 35 s each on 4 vCPUs (AMD EPYC, Intel Xeon).", "ωB97X-D3(BJ) relaxations and vibrations, and single points in four functionals, in PySCF, 2 runs (5 atoms): 607 to 1,188 s each on 16 vCPUs (AMD EPYC).", "ωB97X-D3(BJ) relaxations and vibrations, and single points in four functionals, in PySCF, 2 runs (5 atoms): 24 to 37 s each on 4 vCPUs (AMD EPYC).", "search for a reaction's path, with the learned potential OrbMol-v2, 4 runs (10 atoms): 136 to 327 s each on 16 vCPUs (AMD EPYC, Intel Xeon).", "ωB97X-D3(BJ) saddle search and vibrations, and single points in four functionals, in PySCF, 3 runs (10 atoms): 847 to 5,736 s each on 8 vCPUs (AMD EPYC).", "CCSD(T) in a triple-zeta basis, and MP2 in that and a quadruple-zeta one, in PySCF, 2 runs (5 to 10 atoms): 547 to 958 s each on 8 vCPUs (AMD EPYC, Intel Xeon).", "ωB97X-D3(BJ) relaxation of a complex, its vibrations, and single points in four functionals, in PySCF, 2 runs (10 atoms): 561 to 741 s each on 8 vCPUs (AMD EPYC, Intel Xeon).", "ωB97X-V saddle search and vibrations, and single points in four functionals, in PySCF (10 atoms): 1,815 s on 16 vCPUs (AMD EPYC).", "CCSD(T) in a triple-zeta basis, and MP2 in that and a quadruple-zeta one, in PySCF, 3 runs (5 atoms): 24 to 124 s each on 4 vCPUs (AMD EPYC, Intel Xeon)."]}